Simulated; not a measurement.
{"material": "P6₃mc CdS(0001)B on F-43m InAs(111)A", "family": "junctions of semiconductors and insulators", "design": {"substrate": "InAs", "film": "CdS", "fit": 1}, "method": "One abrupt interface between two stoichiometric slabs in vacuum, at 0 K, with the film strained to the substrate. Each crystal was relaxed beforehand in r²SCAN+rVV10 in VASP. The learned potential PET-MAD ranked its faces and endings, and with D3 chose the arrangement, and but for a ferromagnet set the film's thinning and inner displacements and each slab's far face, which DFT holds as they are. r²SCAN+rVV10 in our DFT code (PAW, 480 eV, dipole correction) relaxed up to 6 Å on each side of the interface, and the same atoms of each slab alone, for up to three pairs of endings. The values are those of the pair with the highest work of separation less what its two cuts cost in the potential. Band edges are those of the unstrained bulk crystals in HSE06, plus any spin–orbit shift from r²SCAN in VASP, lined up by the atoms' potentials in each slab's middle, and followed to the interface along any field there.", "check_against_measurements": {"summary": "The valence offsets were compared with published measurements on 103 pairs, whatever face was measured, and the conduction offsets on 40, many of them derived from measured gaps. They were 0.91 and 0.93 eV off (root mean square). Half of the valence offsets were within 0.38 eV, but 19 missed by over 1 eV, and the worst by 3.9 eV. Sorted afterwards, those with a face that is said to be made neutral by a partly filled plane, or with a warning of a field, did no better than predicting no change, and those with a gap of over 6 eV were about 1.2 eV off. The work and the dipole are unchecked. About a fifth of the library was added after this comparison: most of its magnets, ordered alloys and semimetals, every crystal of over 24 atoms, and those with Pr, Nd or a noble gas.", "properties": {"valence offset": {"bar": "missed, with a mean error in a change of 0.92 eV, against a bar of 0.35 and 1.76 for predicting no change", "least_change_taken_as_resolved": "0.95 eV"}, "conduction offset": {"bar": "missed, with a mean error in a change of 0.70 eV, against a bar of 0.35 and 1.42 for predicting no change", "least_change_taken_as_resolved": "0.95 eV"}}}, "known_limit": "Our DFT code often warns that a k-mesh, which is shifted off Γ, lacks the crystal's symmetry. For 107 bulk crystals with that warning, the HSE06 gaps were within 0.1 eV of VASP's. Its effect on the slabs is untested.", "warnings": ["InAs's bare levels, and so the dipole, are those of its partly filled plane, and may be far from a real surface's.", "Nothing tests whether the two crystals would react, or whether this interface could be grown. Other faces, endings or oxygen contents can give very different values."], "caution": "Some of these results are doubtful; see the notes after them.", "substrate": {"formula": "InAs", "space_group": "F-43m", "lattice_lengths_A": [6.088, 6.088, 6.088], "face": "(111)A", "cells_in_the_ending": 4, "outer_planes_before_relaxing": "As, In₄ at 2.6 Å", "hse06_gap_eV": 0.29, "spin_orbit_coupling_included": true, "bare_ionisation_energy_eV": 5.23, "bare_electron_affinity_eV": 4.94}, "film": {"formula": "CdS", "space_group": "P6_3mc", "lattice_lengths_A": [4.149, 4.149, 6.761], "face": "(0001)B", "cells_in_the_ending": 4, "outer_planes_before_relaxing": "S₃, Cd₄ at 0.8 Å", "hse06_gap_eV": 2.19, "spin_orbit_coupling_included": true, "bare_ionisation_energy_eV": 6.75, "bare_electron_affinity_eV": 4.56}, "fit": "4 cells of CdS(0001)B on 4 of InAs(111)A, with [2-1-10] along [10-1], in 64.2 Å² and 112 atoms; the film is strained by +3.8% and +3.8% in the plane and −3.7% along its normal", "values": {"valence_offset_eV": -1.09, "conduction_offset_eV": 0.81, "work_of_separation_J_per_m2": 1.7, "shortest_distance_across_A": 2.54, "interface_dipole_eV": 0.44, "alignment": "straddling (type I), with the lower conduction edge in InAs and the higher valence edge in InAs"}, "standard_errors": {"valence_offset_eV": 0.2, "conduction_offset_eV": 0.2}, "definitions": {"valence_offset_eV": "The film's valence edge less the substrate's.", "conduction_offset_eV": "The film's conduction edge less the substrate's.", "work_of_separation_J_per_m2": "The energy to part the interface into two relaxed slabs, with the film still strained.", "shortest_distance_across_A": "The shortest distance between an atom of the substrate and one of the film.", "interface_dipole_eV": "How far joining raises the film's levels against the substrate's, from where a common vacuum level puts them.", "standard_errors": "Rough allowances for tied endings, a field in a slab or charge in r²SCAN's bands. They aren't statistical, and leave out the method's own error."}, "search": ["the learned potential PET-MAD, with D3's dispersion, relaxed 32 placings, and has a work of separation of 1.66 J/m² for this one", "InAs(111)A is made neutral by a partly filled outer plane, and ends, before relaxing and in 4 cells of its face, in As, In₄ at 2.6 Å", "CdS(0001)B is made neutral by a partly filled outer plane, and ends, before relaxing and in 4 cells of its face, in S₃, Cd₄ at 0.8 Å"], "other_endings": [], "bonding": "shortest distance across 2.54 Å (S–In, the film's atom first); contacts within 1.17 times their covalent radii and 0.7 Å of both atoms' shortest: S–In 4.7 per nm² at 2.54 Å, Cd–As 4.7 per nm² at 2.55–2.56 Å", "structure": {"cell_A": [[8.609, 0.0, 0.0], [-4.305, 7.456, 0.0], [0.0, 0.0, 61.44]], "symbols": "As As As In In In In As As As As In In In In As As As As In In In In As As As As In In In In As As As As In In In In As As As As In In In In As As As As In In In In As S Cd Cd Cd Cd S S S S Cd Cd Cd Cd S S S S Cd Cd Cd Cd S S S S Cd Cd Cd Cd S S S S Cd Cd Cd Cd S S S S Cd Cd Cd Cd S S S S Cd Cd Cd Cd S S S", "substrate_atoms": 56, "positions_from_the_learned_potential_A": [[2.1, 6.25, 6.85], [4.31, 2.42, 6.85], [-2.09, 6.24, 6.85], [4.31, 6.98, 8.02], [6.05, 3.96, 8.02], [0.0, 7.45, 8.01], [2.57, 3.97, 8.03], [0.0, 0.02, 10.61], [-2.14, 3.71, 10.61], [0.0, 7.45, 10.64], [2.14, 3.71, 10.62], [2.17, 1.23, 11.5], [-0.0, 4.98, 11.5], [6.44, 1.23, 11.5], [4.3, 4.97, 11.51], [2.15, 1.24, 14.13], [-0.0, 4.97, 14.13], [6.46, 1.24, 14.13], [4.3, 4.97, 14.13], [4.3, 2.49, 15.01], [2.15, 6.21, 15.01], [0.0, 2.49, 15.01], [-2.15, 6.21, 15.01], [4.3, 2.49, 17.65], [2.15, 6.21, 17.65], [0.0, 2.49, 17.65], [-2.15, 6.21, 17.65], [-2.15, 3.73, 18.53], [4.3, 7.46, 18.53], [2.15, 3.73, 18.53], [-0.0, 7.46, 18.53], [-2.15, 3.73, 21.16], [4.3, 7.46, 21.16], [2.15, 3.73, 21.16], [-0.0, 7.46, 21.16], [0.0, 4.97, 22.04], [2.15, 1.24, 22.04], [4.3, 4.97, 22.04], [6.46, 1.24, 22.04], [0.0, 4.97, 24.68], [2.15, 1.24, 24.68], [4.3, 4.97, 24.68], [6.46, 1.24, 24.68], [2.15, 6.22, 25.53], [4.31, 2.48, 25.53], [-2.15, 6.21, 25.55], [-0.0, 2.48, 25.53], [2.15, 6.21, 28.17], [4.3, 2.49, 28.16], [-2.15, 6.21, 28.21], [0.01, 2.49, 28.16], [8.59, 0.01, 29.01], [6.45, 3.71, 29.01], [4.32, 0.01, 29.01], [2.15, 3.73, 29.04], [2.15, 3.72, 31.59], [4.35, 4.98, 54.59], [4.3, 4.95, 52.26], [-0.0, 4.88, 51.09], [6.51, 1.25, 51.1], [2.09, 1.26, 51.1], [2.22, 3.75, 51.05], [6.39, 3.74, 51.05], [-0.0, 7.43, 51.08], [4.3, 7.36, 51.05], [2.19, 3.72, 48.47], [6.42, 3.72, 48.48], [0.0, 7.43, 48.44], [4.3, 7.39, 48.48], [4.3, 4.95, 47.84], [-0.0, 4.95, 47.84], [6.46, 1.22, 47.84], [2.15, 1.22, 47.84], [4.31, 4.95, 45.29], [0.0, 4.95, 45.29], [6.46, 1.22, 45.29], [2.15, 1.22, 45.29], [2.15, 3.7, 44.59], [6.46, 3.7, 44.59], [0.0, 7.43, 44.59], [4.31, 7.43, 44.59], [2.15, 3.7, 42.03], [6.46, 3.7, 42.03], [0.0, 7.43, 42.03], [4.3, 7.43, 42.03], [4.3, 4.95, 41.33], [-0.0, 4.95, 41.33], [6.46, 1.22, 41.33], [2.15, 1.22, 41.33], [4.31, 4.95, 38.78], [0.0, 4.95, 38.78], [6.46, 1.22, 38.78], [2.15, 1.22, 38.78], [2.15, 3.7, 38.08], [6.46, 3.7, 38.08], [0.0, 7.43, 38.08], [4.31, 7.43, 38.08], [2.15, 3.71, 35.51], [6.45, 3.71, 35.53], [-0.0, 7.44, 35.53], [4.3, 7.44, 35.53], [4.32, 4.96, 34.86], [-0.02, 4.96, 34.87], [6.46, 1.23, 34.81], [2.15, 1.21, 34.86], [4.28, 4.95, 32.3], [0.02, 4.95, 32.3], [6.45, 1.23, 32.27], [2.15, 1.27, 32.3], [6.46, 3.72, 31.55], [-0.01, 7.45, 31.55], [4.3, 7.45, 31.55]], "relaxed_positions_A": [[2.1, 6.25, 6.85], [4.31, 2.42, 6.85], [-2.09, 6.24, 6.85], [4.31, 6.98, 8.02], [6.05, 3.96, 8.02], [0.0, 7.45, 8.01], [2.57, 3.97, 8.03], [0.0, 0.02, 10.61], [-2.14, 3.71, 10.61], [0.0, 7.45, 10.64], [2.14, 3.71, 10.62], [2.17, 1.23, 11.5], [-0.0, 4.98, 11.5], [6.44, 1.23, 11.5], [4.3, 4.97, 11.51], [2.15, 1.24, 14.13], [0.0, 4.97, 14.13], [6.46, 1.24, 14.13], [4.3, 4.97, 14.13], [4.3, 2.49, 15.01], [2.15, 6.21, 15.01], [0.0, 2.49, 15.01], [-2.15, 6.21, 15.01], [4.3, 2.49, 17.65], [2.15, 6.21, 17.65], [0.0, 2.49, 17.65], [-2.15, 6.21, 17.65], [-2.15, 3.73, 18.53], [4.3, 7.46, 18.53], [2.15, 3.73, 18.53], [0.0, 7.46, 18.53], [-2.15, 3.73, 21.16], [4.3, 7.46, 21.16], [2.15, 3.73, 21.16], [0.0, 7.46, 21.16], [0.0, 4.97, 22.04], [2.15, 1.24, 22.04], [4.3, 4.97, 22.04], [6.46, 1.24, 22.04], [0.0, 4.97, 24.68], [2.15, 1.24, 24.68], [4.3, 4.97, 24.68], [6.46, 1.24, 24.68], [2.15, 6.22, 25.53], [4.31, 2.48, 25.53], [-2.15, 6.21, 25.55], [-0.0, 2.48, 25.53], [2.15, 6.21, 28.17], [4.3, 2.49, 28.16], [-2.15, 6.21, 28.21], [0.01, 2.49, 28.16], [8.59, 0.01, 29.01], [6.45, 3.71, 29.01], [4.32, 0.01, 29.01], [2.15, 3.73, 29.04], [2.15, 3.72, 31.59], [4.35, 4.98, 54.59], [4.3, 4.95, 52.26], [-0.0, 4.88, 51.09], [6.51, 1.25, 51.1], [2.09, 1.26, 51.1], [2.22, 3.75, 51.05], [6.39, 3.74, 51.05], [-0.0, 7.43, 51.08], [4.3, 7.36, 51.05], [2.19, 3.72, 48.47], [6.42, 3.72, 48.48], [0.0, 7.43, 48.44], [4.3, 7.39, 48.48], [4.3, 4.95, 47.84], [-0.0, 4.95, 47.84], [6.46, 1.22, 47.84], [2.15, 1.22, 47.84], [4.31, 4.95, 45.29], [0.0, 4.95, 45.29], [6.46, 1.22, 45.29], [2.15, 1.22, 45.29], [2.15, 3.7, 44.59], [6.46, 3.7, 44.59], [0.0, 7.43, 44.59], [4.31, 7.43, 44.59], [2.15, 3.7, 42.03], [6.46, 3.7, 42.03], [0.0, 7.43, 42.03], [4.3, 7.43, 42.03], [4.3, 4.95, 41.33], [-0.0, 4.95, 41.33], [6.46, 1.22, 41.33], [2.15, 1.22, 41.33], [4.31, 4.95, 38.78], [0.0, 4.95, 38.78], [6.46, 1.22, 38.78], [2.15, 1.22, 38.78], [2.15, 3.7, 38.08], [6.46, 3.7, 38.08], [0.0, 7.43, 38.08], [4.31, 7.43, 38.08], [2.15, 3.71, 35.51], [6.45, 3.71, 35.53], [-0.0, 7.44, 35.53], [4.3, 7.44, 35.53], [4.32, 4.96, 34.86], [-0.02, 4.96, 34.87], [6.46, 1.23, 34.81], [2.15, 1.21, 34.86], [4.28, 4.95, 32.3], [0.02, 4.95, 32.3], [6.45, 1.23, 32.27], [2.15, 1.27, 32.3], [6.46, 3.72, 31.55], [-0.01, 7.45, 31.55], [4.3, 7.45, 31.55]], "largest_force_eV_per_A": 0.077}, "notes_on_the_results": {"warnings": ["The slab of InAs carries a field, by which its levels are put 0.32 eV lower at the interface than in its middle. The values are less sure for that.", "r²SCAN all but closes InAs's gap, so its edges are less sure.", "The slab of CdS carries a field, by which its levels are put 0.51 eV higher at the interface than in its middle. The values are less sure for that.", "Alone, the slab of CdS has states deep in its gap, as a face that isn't fully reconstructed does. Its bare levels, the dipole and the work may therefore be far from a real surface's.", "In r²SCAN's narrower gaps the two crystals' bands overlap, so charge that passes between them may make the offsets too small."]}, "run_times": ["structure search with the learned potential PET-MAD and D3 (112 atoms): 203 s on 16 vCPUs (AMD EPYC).", "r²SCAN+rVV10 potentials and edges of a bulk crystal in our DFT code, 2 runs (2 to 4 atoms): 4 to 5 s each on 16 vCPUs (AMD EPYC, Intel Xeon).", "HSE06 band edges of a bulk crystal in our DFT code, 2 runs (2 to 4 atoms): 6 to 23 s each on 16 vCPUs (AMD EPYC, Intel Xeon).", "r²SCAN+rVV10 relaxation of a slab in our DFT code, 3 runs (56 to 112 atoms): 70 to 201 s each on 16 vCPUs (AMD EPYC, Intel Xeon).", "r²SCAN+rVV10 single point of a slab in our DFT code, 3 runs (56 to 112 atoms): 64 to 2,026 s each on 16 vCPUs (AMD EPYC, Intel Xeon)."]}